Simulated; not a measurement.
{"series": "Adsorption of the fluoromethanes on Si(100)-(2×1), with one Cl on each dimer atom", "what_changes": "the number of F", "about": "These values are gathered from the members' own records, and the series may have further members that aren't given here. A pair of members is compared in the methods that have both. The methods disagree on it if two put it in opposite orders, each by more than any stated margin, and it's otherwise too close to tell if one is within that margin. Signs are counted likewise. A percentage is null where the mean size is within the margin. Agreement between methods doesn't show that they're right.", "quantities": [{"quantity": "adsorption energy, in eV", "methods_and_checks": ["Plane-wave PAW DFT, with one adsorbate in a periodic slab's cell. A learned potential proposed the poses, r²SCAN+rVV10 relaxed the best, and the other functionals took its lowest structure, which they relaxed again on metals and left as it was elsewhere, so another form may be lower in them. Each value is for the lowest structure found in which the adsorbate stays whole, counted from the clean slab and the free adsorbate, and is negative for binding. A member that reacted in every start, or in effect in its lowest structure, is missing. Reactions weren't searched for and no barrier was calculated, so a member with no remark on a lower product may be only metastable too. Members can also differ in their cell, as each one's coverage shows, and unlike surfaces in their slab's thickness and in how fully they're ended."], "members": [{"member": "CH4", "note": "0.8 per nm²; no bond to the surface; its class is unchecked against measurements", "r²SCAN+rVV10": -0.11, "rev-vdW-DF2": -0.1, "RPBE-D3": -0.11, "HSE06-D3": -0.12, "ωB97M-V": -0.12}, {"member": "CH3F", "note": "0.8 per nm²; no bond to the surface; its class is unchecked against measurements", "r²SCAN+rVV10": -0.17, "rev-vdW-DF2": -0.14, "RPBE-D3": -0.14, "HSE06-D3": -0.15, "ωB97M-V": -0.17}, {"member": "CH2F2", "note": "0.8 per nm²; no bond to the surface; its class is unchecked against measurements", "r²SCAN+rVV10": -0.19, "rev-vdW-DF2": -0.14, "RPBE-D3": -0.14, "HSE06-D3": -0.15, "ωB97M-V": -0.18}, {"member": "CHF3", "note": "0.8 per nm²; no bond to the surface; its class is unchecked against measurements", "r²SCAN+rVV10": -0.2, "rev-vdW-DF2": -0.14, "RPBE-D3": -0.13, "HSE06-D3": -0.15, "ωB97M-V": -0.19}, {"member": "CF4", "note": "0.8 per nm²; no bond to the surface; its class is unchecked against measurements", "r²SCAN+rVV10": -0.16, "rev-vdW-DF2": -0.11, "RPBE-D3": -0.08, "HSE06-D3": -0.1, "ωB97M-V": -0.14}], "agreement": {"margin": 0.05, "all methods": {"on_each_member's_sign": {"agree": 5, "disagree": 0}, "on_each_pair's_order": {"agree": 0, "disagree": 0, "too_close_to_tell": 10}}, "rev-vdW-DF2 against r²SCAN+rVV10": {"on_each_member's_sign": {"agree": 5, "disagree": 0}, "on_each_pair's_order": {"agree": 0, "disagree": 0, "too_close_to_tell": 10}, "mean_difference": 0.04, "mean_absolute_difference_as_percent_of_the_mean_size": 24.1, "mean_absolute_difference_in_changes_between_members_as_percent_of_their_mean_size": null}, "RPBE-D3 against r²SCAN+rVV10": {"on_each_member's_sign": {"agree": 5, "disagree": 0}, "on_each_pair's_order": {"agree": 0, "disagree": 0, "too_close_to_tell": 10}, "mean_difference": 0.046, "mean_absolute_difference_as_percent_of_the_mean_size": 27.7, "mean_absolute_difference_in_changes_between_members_as_percent_of_their_mean_size": null}, "HSE06-D3 against r²SCAN+rVV10": {"on_each_member's_sign": {"agree": 5, "disagree": 0}, "on_each_pair's_order": {"agree": 0, "disagree": 0, "too_close_to_tell": 10}, "mean_difference": 0.032, "mean_absolute_difference_as_percent_of_the_mean_size": 21.7, "mean_absolute_difference_in_changes_between_members_as_percent_of_their_mean_size": null}, "ωB97M-V against r²SCAN+rVV10": {"on_each_member's_sign": {"agree": 5, "disagree": 0}, "on_each_pair's_order": {"agree": 2, "disagree": 0, "too_close_to_tell": 8}, "mean_difference": 0.006, "mean_absolute_difference_as_percent_of_the_mean_size": 6.0, "mean_absolute_difference_in_changes_between_members_as_percent_of_their_mean_size": null}}}]}